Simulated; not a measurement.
{"formula": "La3PtGa5O14", "space_group": "P321", "property": "infrared spectrum", "method": {"name": "r²SCAN, from the harmonic vibrations at Γ and the Born charges", "program": "dft", "known_error": "In our tests of r²SCAN on 200 measured infrared and Raman lines of 41 crystals, half of the frequencies were within 1.6% and nine in ten within 7%, soft ones worst, but no intensity was compared with a measurement."}, "notes": ["By symmetry, the optical modes are 10A1, seen in Raman spectra alone; 12A2, seen in infrared spectra alone; and 22E, seen in both Raman and infrared spectra.", "Only a few kinds of bond are examined in naming a mode's motion, so it may also stretch others.", "The lines are at their harmonic, transverse frequencies, and a negative one is imaginary. Stability away from Γ wasn't calculated. Intensities are areas, averaged over directions and for a mole of the formula as it's written. A relative one has the largest as 100, and is null where symmetry forbids the line. Brackets give the direction of the field that is absorbed. Only the main shares of the kinetic energy are given.", "The values leave out spin–orbit coupling.", "The remaining notes are on the crystal's structure and ground state.", "In our tests on compounds of Rh, Ir, Pd, Pt or Au with oxygen or a halogen, the gap in r²SCAN was typically 30 to 50% narrower than HSE06's, which may itself be too wide.", "With spin–orbit coupling a gap in r²SCAN is usually too narrow, so it needn't be nearer the real one than the gap without."], "caution": "Some of these results are doubtful; see the notes after them.", "structure": {"cell": {"a": 8.234, "c": 5.187}, "sites": [["La", "3e", 0.422, 0, 0], ["Pt", "1a", 0, 0, 0], ["Ga", "2d", "1/3", "2/3", 0.4696], ["Ga", "3f", 0.7567, 0, 0.5], ["O", "2d", "1/3", "2/3", 0.8179], ["O", "6g", 0.0833, 0.2217, 0.7605], ["O", "6g", 0.1472, 0.6893, 0.3044]], "relaxed_in": "r²SCAN", "starting_structure": "a guess, made by putting other elements into another crystal's structure, and relaxing or resizing it with learned potentials"}, "values": {"infrared_active_lines": 34, "strongest_line_cm-1": 655, "its_intensity_km_per_mol": 1864, "total_intensity_km_per_mol": 15237, "highest_polar_longitudinal_frequency_cm-1": 759, "lines": [{"frequency_cm-1": -14, "symmetry": "A2 (∥ c)", "relative_intensity": 12, "raman_active": false, "kinetic_energy": "O 64%, La 27%"}, {"frequency_cm-1": 81, "symmetry": "E (⊥ c)", "relative_intensity": 20, "raman_active": true, "kinetic_energy": "La 41%, O 33%, Ga 21%"}, {"frequency_cm-1": 88, "symmetry": "A2 (∥ c)", "relative_intensity": 3, "raman_active": false, "kinetic_energy": "O 35%, Pt 33%, Ga 22%"}, {"frequency_cm-1": 89, "symmetry": "E (⊥ c)", "relative_intensity": 26, "raman_active": true, "kinetic_energy": "La 66%, Ga 15%"}, {"frequency_cm-1": 105, "symmetry": "E (⊥ c)", "relative_intensity": 0, "raman_active": true, "kinetic_energy": "Ga 47%, O 22%, La 19%"}, {"frequency_cm-1": 109, "symmetry": "E (⊥ c)", "relative_intensity": 8, "raman_active": true, "kinetic_energy": "La 51%, Ga 29%, O 20%"}, {"frequency_cm-1": 110, "symmetry": "A1", "relative_intensity": null, "raman_active": true, "kinetic_energy": "La 88%"}, {"frequency_cm-1": 134, "symmetry": "E (⊥ c)", "relative_intensity": 5, "raman_active": true, "kinetic_energy": "O 31%, La 26%, Ga 25%"}, {"frequency_cm-1": 143, "symmetry": "A2 (∥ c)", "relative_intensity": 2, "raman_active": false, "kinetic_energy": "La 72%, Ga 22%"}, {"frequency_cm-1": 172, "symmetry": "E (⊥ c)", "relative_intensity": 0, "raman_active": true, "kinetic_energy": "La 39%, O 29%, Ga 22%"}, {"frequency_cm-1": 173, "symmetry": "A1", "relative_intensity": null, "raman_active": true, "kinetic_energy": "Ga 69%, O 31%"}, {"frequency_cm-1": 179, "symmetry": "E (⊥ c)", "relative_intensity": 12, "raman_active": true, "kinetic_energy": "O 44%, Ga 39%"}, {"frequency_cm-1": 188, "symmetry": "A2 (∥ c)", "relative_intensity": 8, "raman_active": false, "kinetic_energy": "Ga 69%, O 26%"}, {"frequency_cm-1": 204, "symmetry": "A2 (∥ c)", "relative_intensity": 2, "raman_active": false, "kinetic_energy": "O 42%, La 29%, Ga 28%"}, {"frequency_cm-1": 210, "symmetry": "A1", "relative_intensity": null, "raman_active": true, "kinetic_energy": "Ga 62%, O 30%"}, {"frequency_cm-1": 228, "symmetry": "A1", "relative_intensity": null, "raman_active": true, "kinetic_energy": "O 97%"}, {"frequency_cm-1": 230, "symmetry": "E (⊥ c)", "relative_intensity": 45, "raman_active": true, "kinetic_energy": "O 75%, Ga 22%"}, {"frequency_cm-1": 237, "symmetry": "E (⊥ c)", "relative_intensity": 28, "raman_active": true, "kinetic_energy": "O 57%, Ga 41%"}, {"frequency_cm-1": 249, "symmetry": "E (⊥ c)", "relative_intensity": 1, "raman_active": true, "kinetic_energy": "Ga 58%, O 33%"}, {"frequency_cm-1": 255, "symmetry": "A2 (∥ c)", "relative_intensity": 4, "raman_active": false, "kinetic_energy": "O 39%, Ga 37%, La 19%"}, {"frequency_cm-1": 284, "symmetry": "E (⊥ c)", "relative_intensity": 20, "raman_active": true, "kinetic_energy": "O 50%, Ga 41%"}, {"frequency_cm-1": 296, "symmetry": "E (⊥ c)", "relative_intensity": 5, "raman_active": true, "kinetic_energy": "O 89%"}, {"frequency_cm-1": 308, "symmetry": "E (⊥ c)", "relative_intensity": 56, "raman_active": true, "kinetic_energy": "O 79%, Ga 20%"}, {"frequency_cm-1": 317, "symmetry": "A2 (∥ c)", "relative_intensity": 10, "raman_active": false, "kinetic_energy": "O 40%, Pt 32%, Ga 24%"}, {"frequency_cm-1": 324, "symmetry": "A1", "relative_intensity": null, "raman_active": true, "kinetic_energy": "O 76%, Ga 22%"}, {"frequency_cm-1": 358, "symmetry": "E (⊥ c)", "relative_intensity": 48, "raman_active": true, "kinetic_energy": "O 87%"}, {"frequency_cm-1": 461, "symmetry": "A2 (∥ c)", "relative_intensity": 53, "raman_active": false, "kinetic_energy": "O 86%"}, {"frequency_cm-1": 464, "symmetry": "E (⊥ c)", "relative_intensity": 43, "raman_active": true, "kinetic_energy": "O 86%"}, {"frequency_cm-1": 477, "symmetry": "E (⊥ c)", "relative_intensity": 2, "raman_active": true, "kinetic_energy": "O 84%, Ga 16%", "motion": "stretches Ga–O"}, {"frequency_cm-1": 500, "symmetry": "E (⊥ c)", "relative_intensity": 33, "raman_active": true, "kinetic_energy": "O 90%"}, {"frequency_cm-1": 503, "symmetry": "A2 (∥ c)", "relative_intensity": 78, "raman_active": false, "kinetic_energy": "O 76%, Ga 22%"}, {"frequency_cm-1": 507, "symmetry": "A1", "relative_intensity": null, "raman_active": true, "kinetic_energy": "O 81%, Ga 19%", "motion": "stretches Ga–O"}, {"frequency_cm-1": 556, "symmetry": "E (⊥ c)", "relative_intensity": 54, "raman_active": true, "kinetic_energy": "O 89%"}, {"frequency_cm-1": 560, "symmetry": "A1", "relative_intensity": null, "raman_active": true, "kinetic_energy": "O 98%"}, {"frequency_cm-1": 633, "symmetry": "E (⊥ c)", "relative_intensity": 28, "raman_active": true, "kinetic_energy": "O 92%", "motion": "stretches Ga–O"}, {"frequency_cm-1": 649, "symmetry": "A2 (∥ c)", "relative_intensity": 8, "raman_active": false, "kinetic_energy": "O 87%", "motion": "stretches Ga–O"}, {"frequency_cm-1": 655, "symmetry": "E (⊥ c)", "relative_intensity": 94, "raman_active": true, "kinetic_energy": "O 91%", "motion": "stretches Ga–O"}, {"frequency_cm-1": 655, "symmetry": "A2 (∥ c)", "relative_intensity": 100, "raman_active": false, "kinetic_energy": "O 87%", "motion": "stretches Ga–O"}, {"frequency_cm-1": 658, "symmetry": "A1", "relative_intensity": null, "raman_active": true, "kinetic_energy": "O 91%", "motion": "stretches Ga–O"}, {"frequency_cm-1": 703, "symmetry": "A1", "relative_intensity": null, "raman_active": true, "kinetic_energy": "O 97%", "motion": "stretches Ga–O"}, {"frequency_cm-1": 714, "symmetry": "E (⊥ c)", "relative_intensity": 3, "raman_active": true, "kinetic_energy": "O 89%", "motion": "stretches Ga–O"}, {"frequency_cm-1": 728, "symmetry": "E (⊥ c)", "relative_intensity": 3, "raman_active": true, "kinetic_energy": "O 95%", "motion": "stretches Ga–O"}, {"frequency_cm-1": 748, "symmetry": "A2 (∥ c)", "relative_intensity": 3, "raman_active": false, "kinetic_energy": "O 93%", "motion": "stretches Ga–O"}, {"frequency_cm-1": 763, "symmetry": "A1", "relative_intensity": null, "raman_active": true, "kinetic_energy": "O 95%", "motion": "stretches Ga–O"}]}, "ground_state": {"method": "r²SCAN", "program": "dft", "energy_above_hull_meV_per_atom": 0, "magnetic_order": "none"}, "notes_on_the_results": {"notes": ["The second strongest line, at 655 cm⁻¹, is 94% as strong as the strongest, so a small error could make them change places.", "The Born charges, as means over directions and each element's atoms, are 4.18 for La, 2.66 for Pt, 2.91 for Ga and −2.12 for O. A line's dipole needn't follow from the mean Born charges, since their principal values run from 2.37 to 3.56 for Ga and from −2.66 to −1.16 for O.", "The lowest vibration at Γ, at 14i cm⁻¹, is too near zero to tell whether the crystal would distort."]}, "run_times": {"this_property": ["r²SCAN DFPT Γ-point phonons, permittivity and Born charges with their ground state (23 atoms, 72 k-points, further k-points of its own for the field's response): 89 s on 16 vCPUs (AMD EPYC)."]}}